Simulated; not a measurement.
{"formula": "Pd8Au2As", "space_group": "P4/mmm", "property": "orbital make-up of the electronic states", "method": {"name": "r²SCAN, with Löwdin's projections of the states", "program": "our DFT code", "known_error": "In our tests on 61 crystals, our DFT code and VASP agreed within 0.05 eV on a centre and 1 point on a share nine times in ten, but another choice of orbitals often changes a share by 10 to 60% of itself, and typically moves a centre by 0.1 eV, or by 0.3 for an early metal's d and 0.7 for a metal's p."}, "notes": ["Our DFT code projects the states on free atoms' orbitals, made orthogonal by Löwdin's method, and our own script averages over energy, so counts and shares are approximate.", "A shell's centre is the mean energy of the middle 80% of its filled states, over all its element's atoms, and its marks are the means around their 10% and 90% points. Its count includes its share of the bonds, so a formally empty shell has one too.", "Energies are from the Fermi level, and states are counted down to −12 eV, or −17 for As 4s and As 4p. A shell may have gaps between its marks, so its centre is a mean and needn't be a level. Weight in a distant band can pull a mark far out, and the centre too.", "Densities of states are of both spins, and are converged to about 5%, except beside narrow peaks and in dips. Those at the Fermi level are averaged over about 0.1 eV, so beside a steep edge they take in its tail.", "The rest of the states lies in shells that aren't named, such as most elements' outer s, or in no orbital, as between the atoms. Most metals' empty p shells aren't projected on, so their neighbours' counts and shares take in part of that weight.", "These states are calculated without spin–orbit coupling, which would split Au 5d."], "values": {"filled_shells": {"Pd 4d": {"electrons_per_atom": 9.3, "centre_eV": -2.42, "lower_mark_eV": -4.8, "upper_mark_eV": -0.6}, "Au 5d": {"electrons_per_atom": 9.7, "centre_eV": -3.94, "lower_mark_eV": -5.2, "upper_mark_eV": -1.2}, "As 4s": {"electrons_per_atom": 1.6, "centre_eV": -12.4, "lower_mark_eV": -13.0, "upper_mark_eV": -5.6}, "As 4p": {"electrons_per_atom": 3.3, "centre_eV": -5.17, "lower_mark_eV": -6.4, "upper_mark_eV": -1.4}}, "states_at_the_fermi_level_per_eV_per_atom": 0.65, "mean_states_per_eV_per_atom_in_ranges_from_the_fermi_level": {"−1.5 to 0 eV": 1.6, "−0.3 to 0 eV": 1.25, "0 to 0.3 eV": 0.42, "0 to 1.5 eV": 0.33}, "shares_at_the_fermi_level_percent": {"Pd 4d": 78, "Au 5d": 7, "As 4p": 5, "As 4s": 1, "the rest": 9}, "states_at_the_fermi_level_per_eV_per_atom_of_its_element": {"Pd 4d": 0.7, "Au 5d": 0.24, "As 4s": 0.078, "As 4p": 0.37}}, "structure": {"cell": {"a": 3.983, "c": 10.956}, "sites": [["Pd", "2e", 0, 0.5, 0.5], ["Pd", "2g", 0, 0, 0.3183], ["Pd", "4i", 0, 0.5, 0.1347], ["Au", "2h", 0.5, 0.5, 0.3206], ["As", "1a", 0, 0, 0]], "relaxed_in": "r²SCAN", "starting_structure": "a guess, made by putting other elements into another crystal's structure, and relaxing or resizing it with learned potentials"}, "ground_state": {"method": "r²SCAN", "program": "our DFT code", "energy_above_hull_meV_per_atom": 0, "magnetic_order": "none"}, "notes_on_the_results": {"notes": ["Within 1.5 eV of the Fermi level the density of states, per eV and atom and averaged over about 0.1 eV, is highest (1.89) at −1.30 eV. Within 1.5 eV of the Fermi level it is lowest (0.26) at +1.30 eV."]}, "run_times": {"this_property": ["Our DFT code, r²SCAN single point with density of states (11 atoms, 324 k-points, 1,734-point k-mesh for the density of states): 22 s on 16 vCPUs (AMD EPYC)."]}}